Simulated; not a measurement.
{"series": "OH replaced by Br, on hydroxylated bixbyite In₂O₃(111), with 3.4 bridging OH per nm²", "what_changes": "the coverage", "about": "These values are gathered from the members' own records, and the series may have further members that aren't given here. A pair of members is compared in the methods that have both. The methods disagree on it if two put it in opposite orders, each by more than any stated margin, and it's otherwise too close to tell if one is within that margin. Signs are counted likewise. A percentage is null where the mean size is within the margin. Agreement between methods doesn't show that they're right.", "quantities": [{"quantity": "the mean energy of OH(surface) + HBr(g) → Br(surface) + H₂O(g), in eV", "methods_and_checks": ["r²SCAN+rVV10, on the lowest structures that a search on learned potentials and DFT's relaxations found. A mean or a change counts from the starting surface. RPBE, rev-vdW-DF2 and HSE06 are single points on the r²SCAN+rVV10 structures and lattice, and of those only rev-vdW-DF2 has dispersion. The cell keeps the untreated lattice, so a modified layer can be strained. Energies have no zero-point, thermal or spin–orbit terms, and none is a barrier. These values haven't been checked against measurements."], "members": [{"member": "0.6 per nm², or 1 for each (1×1) cell of the unreconstructed face", "note": "The added atoms lie on the surface, and break none of its back bonds.", "r²SCAN+rVV10": -1.28, "RPBE": -1.04, "rev-vdW-DF2": -1.16, "HSE06": -1.26}, {"member": "1.1 per nm², or 2 for each (1×1) cell of the unreconstructed face", "note": "The added atoms lie on the surface, and break none of its back bonds.", "r²SCAN+rVV10": -1.27, "RPBE": -1.03, "rev-vdW-DF2": -1.15, "HSE06": -1.24}, {"member": "2.3 per nm², or 4 for each (1×1) cell of the unreconstructed face", "note": "The added atoms lie on the surface, and break none of its back bonds.", "r²SCAN+rVV10": -1.1, "RPBE": -0.88, "rev-vdW-DF2": -1.0, "HSE06": -1.08}, {"member": "3.4 per nm², or 6 for each (1×1) cell of the unreconstructed face", "note": "The added atoms lie on the surface, and break none of its back bonds.", "r²SCAN+rVV10": -0.87, "RPBE": -0.67, "rev-vdW-DF2": -0.79, "HSE06": -0.85}], "agreement": {"margin": 0.03, "all methods": {"on_each_member's_sign": {"agree": 4, "disagree": 0}, "on_each_pair's_order": {"agree": 5, "disagree": 0, "too_close_to_tell": 1}}, "RPBE against r²SCAN+rVV10": {"on_each_member's_sign": {"agree": 4, "disagree": 0}, "on_each_pair's_order": {"agree": 5, "disagree": 0, "too_close_to_tell": 1}, "mean_difference": 0.225, "mean_absolute_difference_as_percent_of_the_mean_size": 19.9, "mean_absolute_difference_in_changes_between_members_as_percent_of_their_mean_size": 10.0}, "rev-vdW-DF2 against r²SCAN+rVV10": {"on_each_member's_sign": {"agree": 4, "disagree": 0}, "on_each_pair's_order": {"agree": 5, "disagree": 0, "too_close_to_tell": 1}, "mean_difference": 0.105, "mean_absolute_difference_as_percent_of_the_mean_size": 9.3, "mean_absolute_difference_in_changes_between_members_as_percent_of_their_mean_size": 10.0}, "HSE06 against r²SCAN+rVV10": {"on_each_member's_sign": {"agree": 4, "disagree": 0}, "on_each_pair's_order": {"agree": 5, "disagree": 0, "too_close_to_tell": 1}, "mean_difference": 0.0225, "mean_absolute_difference_as_percent_of_the_mean_size": 2.0, "mean_absolute_difference_in_changes_between_members_as_percent_of_their_mean_size": 2.1}}}, {"quantity": "the rise of the vacuum level over the slab's inside, in eV", "methods_and_checks": ["r²SCAN+rVV10, on the lowest structures that a search on learned potentials and DFT's relaxations found. A mean or a change counts from the starting surface. RPBE, rev-vdW-DF2 and HSE06 are single points on the r²SCAN+rVV10 structures and lattice, and of those only rev-vdW-DF2 has dispersion. The cell keeps the untreated lattice, so a modified layer can be strained. Energies have no zero-point, thermal or spin–orbit terms, and none is a barrier. These values haven't been checked against measurements."], "members": [{"member": "0.6 per nm², or 1 for each (1×1) cell of the unreconstructed face", "r²SCAN+rVV10": 0.37, "RPBE": 0.36, "rev-vdW-DF2": 0.35, "HSE06": 0.38}, {"member": "1.1 per nm², or 2 for each (1×1) cell of the unreconstructed face", "r²SCAN+rVV10": 0.72, "RPBE": 0.7, "rev-vdW-DF2": 0.67, "HSE06": 0.74}, {"member": "2.3 per nm², or 4 for each (1×1) cell of the unreconstructed face", "r²SCAN+rVV10": 1.27, "RPBE": 1.22, "rev-vdW-DF2": 1.19, "HSE06": 1.31}, {"member": "3.4 per nm², or 6 for each (1×1) cell of the unreconstructed face", "r²SCAN+rVV10": 1.6, "RPBE": 1.53, "rev-vdW-DF2": 1.49, "HSE06": 1.65}], "agreement": {"margin": 0.03, "all methods": {"on_each_member's_sign": {"agree": 4, "disagree": 0}, "on_each_pair's_order": {"agree": 6, "disagree": 0}}, "RPBE against r²SCAN+rVV10": {"on_each_member's_sign": {"agree": 4, "disagree": 0}, "on_each_pair's_order": {"agree": 6, "disagree": 0}, "mean_difference": -0.0375, "mean_absolute_difference_as_percent_of_the_mean_size": 3.8, "mean_absolute_difference_in_changes_between_members_as_percent_of_their_mean_size": 5.0}, "rev-vdW-DF2 against r²SCAN+rVV10": {"on_each_member's_sign": {"agree": 4, "disagree": 0}, "on_each_pair's_order": {"agree": 6, "disagree": 0}, "mean_difference": -0.065, "mean_absolute_difference_as_percent_of_the_mean_size": 6.6, "mean_absolute_difference_in_changes_between_members_as_percent_of_their_mean_size": 7.1}, "HSE06 against r²SCAN+rVV10": {"on_each_member's_sign": {"agree": 4, "disagree": 0}, "on_each_pair's_order": {"agree": 6, "disagree": 0}, "mean_difference": 0.03, "mean_absolute_difference_as_percent_of_the_mean_size": 3.0, "mean_absolute_difference_in_changes_between_members_as_percent_of_their_mean_size": 3.3}}}, {"quantity": "the energy to take off InBr₃(g), in eV", "methods_and_checks": ["r²SCAN+rVV10. Each value is one local removal from the lowest structure that a search found, with ligands from within 5 Å. What stays behind was only relaxed, so a value is an upper bound, and can jump by several eV between members with the atom that was within reach and how well its hole heals. All the methods share those structures, so their agreement doesn't make such a jump a trend in etching. None has been checked against a measurement. RPBE, rev-vdW-DF2 and HSE06 are single points on the r²SCAN+rVV10 structures and lattice, and of those only rev-vdW-DF2 has dispersion. The cell keeps the untreated lattice, so a modified layer can be strained. Energies have no zero-point, thermal or spin–orbit terms, and none is a barrier."], "members": [{"member": "2.3 per nm², or 4 for each (1×1) cell of the unreconstructed face", "note": "Bonds cut: 5 In–O and 7 In–Br. It had none of its 3 ligands, and took 3 from other atoms.", "r²SCAN+rVV10": 8.58, "RPBE": 5.42, "rev-vdW-DF2": 7.43, "HSE06": 6.95}, {"member": "3.4 per nm², or 6 for each (1×1) cell of the unreconstructed face", "note": "Bonds cut: 3 In–O and 6 In–Br. It had 3 of its 3 ligands already.", "r²SCAN+rVV10": 5.94, "RPBE": 2.52, "rev-vdW-DF2": 4.84, "HSE06": 4.3}], "agreement": {"margin": 0.03, "all methods": {"on_each_member's_sign": {"agree": 2, "disagree": 0}, "on_each_pair's_order": {"agree": 1, "disagree": 0}}, "RPBE against r²SCAN+rVV10": {"on_each_member's_sign": {"agree": 2, "disagree": 0}, "on_each_pair's_order": {"agree": 1, "disagree": 0}, "mean_difference": -3.29, "mean_absolute_difference_as_percent_of_the_mean_size": 45.3, "mean_absolute_difference_in_changes_between_members_as_percent_of_their_mean_size": 9.8}, "rev-vdW-DF2 against r²SCAN+rVV10": {"on_each_member's_sign": {"agree": 2, "disagree": 0}, "on_each_pair's_order": {"agree": 1, "disagree": 0}, "mean_difference": -1.13, "mean_absolute_difference_as_percent_of_the_mean_size": 15.5, "mean_absolute_difference_in_changes_between_members_as_percent_of_their_mean_size": 1.9}, "HSE06 against r²SCAN+rVV10": {"on_each_member's_sign": {"agree": 2, "disagree": 0}, "on_each_pair's_order": {"agree": 1, "disagree": 0}, "mean_difference": -1.64, "mean_absolute_difference_as_percent_of_the_mean_size": 22.5, "mean_absolute_difference_in_changes_between_members_as_percent_of_their_mean_size": 0.4}}}]}